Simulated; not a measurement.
{"property": "how strain changes a point defect's energies", "host": "wurtzite GaN", "formula": "GaN", "defect": "Ga on a site of N", "symbol": "Ga_N", "method": "Plane-wave PAW DFT, in a supercell of 300 sites with one k-point at Γ, Gaussian smearing of 0.01 eV and no symmetry, at 0 K and without vibrations, dispersion or spin–orbit coupling. Each charge starts from its own lowest site, structure and spin, which a search of many sites, rebonded shapes and random moves had found in r²SCAN and HSE06, without strain. HSE06 relaxed the atoms to 0.005 eV/Å without strain, and to 0.01 at each strain of the series. DD-r²SCAN and r²SCAN each moved the atoms again, without strain. Each method has its own lattice and elastic constants, and its cutoff's middle is 510 eV in HSE06, 570 eV in DD-r²SCAN and 570 eV in r²SCAN. DD-r²SCAN is a dielectric-dependent global hybrid on r²SCAN, whose 18.4% of exact exchange is the inverse of r²SCAN's optical permittivity. G₀W₀ gives only the slope of the host's gap, on r²SCAN's orbitals and lattice and among 6×6×2 k-points, and warned that its gap or screening isn't converged. Each relaxed cell was searched for lower electronic states, with an open shell's net spin held. A strained one starts from the unstrained structure and magnetic order, so another form may come lower under strain. Dipoles come from the stress less the perfect supercell's, averaged over the defect's own symmetry. Charged formation energies have Kumagai and Oba's correction, with r²SCAN's static permittivity and its slope in the strain. Their dipoles take the band edge's own slope, in place of the program's estimated offset.", "known_error": "Against measurements, and as a share of their mean size, HSE06 missed the volumes of 12 dopants in Si, Ge, GaAs and diamond by 20% on average, the pressure shifts of 16 levels in Si, Ge, GaAs and InP by 19%, and the traceless dipoles of 6 defects in Si and diamond by 26%, with every clear sign right. Most of those levels' shifts are largely the band's own. No other host was checked, and so no oxide or nitride.", "definitions": "Strain and stress are positive in tension. The conventional cell's a lies along x and its b in the plane of x and y, and tensors are listed as xx, yy, zz, yz, xz and xy. The elastic dipole is minus the formation energy's slope in the strain, with the atoms' chemical potentials fixed. The relaxation volume is that energy's slope in the pressure, where 1 Å³ is 6.24 meV/GPa. It's the crystal's change of volume at a fixed number of sites. An atom's listed neighbours are only its nearest, and may leave out bonds that are over about a tenth longer. A charged defect's values depend on where its electrons go, and have the Fermi level tied to the valence band's top unless they name the conduction band. Where a strain splits either edge, dipoles and slopes take its mean, while the series takes the highest valence state and the lowest conduction one. Under biaxial strain the crystal is a film on the named plane with a free face, and under uniaxial stress a bar along the named direction with free sides, both by linear elasticity. Planes or directions that are alike in HSE06 are listed apart where another method tells them apart. They may be alike only by chance. Otherwise that method's state has less symmetry, or a slight distortion was averaged away in HSE06, and then which of them is singled out is arbitrary. Slopes are for the printed orientation under each equivalent plane or direction. The series takes at each sign the one that lowers the energy most, as if the defect could turn. Each charge is oriented and turned by itself, so the difference of two charges' printed slopes needn't be a level's. The values hold only for the printed form and its copies under the host's symmetry. Any form on an unlike site or along an unlike bond (basal instead of along c, or the reverse) wasn't strained, though it can lie close in energy and have slopes of the other sign.", "notes": ["By the search it can also take the charge -2, +2 and +4, at which it wasn't strained.", "In DD-r²SCAN the dipole of the charge -1 has other axes than in HSE06, so that state has turned or taken another distortion.", "At a uniaxial strain of -1% in HSE06, the charge -1 may have changed its form, as its energy is 18 meV lower than the stresses account for."], "host_crystal": {"space_group": "P6_3mc", "a_b_c_Å": {"HSE06": [3.185, 3.185, 5.178], "DD-r²SCAN": [3.171, 3.171, 5.157], "r²SCAN": [3.184, 3.184, 5.184]}, "volume_per_atom_Å3": {"HSE06": 11.37, "DD-r²SCAN": 11.23, "r²SCAN": 11.38}, "bulk_modulus_GPa": {"HSE06": 199, "DD-r²SCAN": 209, "r²SCAN": 196}, "elastic_constants_in_HSE06_GPa": {"C11": 368, "C12": 134, "C13": 96, "C33": 402, "C44": 101, "C66": 117}, "band_gap_eV": {"HSE06": 3.22, "DD-r²SCAN": 3.81, "r²SCAN": 2.37}, "gap_under_pressure_meV_per_GPa": {"HSE06": 38.6, "DD-r²SCAN": 37.6, "r²SCAN": 35.7, "G₀W₀": 46.2}, "dipole_to_add_per_unit_charge_for_the_conduction_band_in_HSE06_eV": [5.9, 5.9, 11.2, 0.0, 0.0, 0.0]}, "states": [{"charge": 1, "net_spin_μB": 3, "structure_in_HSE06": {"point_group_within_0.04_Å": "3m", "in_words": "One Ga has 4 Ga at 2.33 to 2.34 Å, and lies on a site of N, which in the perfect crystal has 4 neighbours at a mean 1.95 Å. The host's other largest moves are Ga by 0.46 Å, Ga by 0.36 Å, Ga by 0.36 Å and Ga by 0.36 Å. The largest moments, in μB, are 0.93 on Ga, 0.22 on Ga, 0.22 on Ga and 0.22 on Ga.", "nearest_atoms_Å": ["Ga 0.00 0.00 0.00", "Ga -1.88 1.09 0.83", "Ga 0.00 -2.17 0.83", "Ga 1.88 1.09 0.83", "Ga 0.00 0.00 -2.34"]}, "Bader_charges_and_volumes_in_HSE06": "Ga -0.27 e and 19.2 Å³; the perfect host's Ga +1.69 e and 9.1 Å³; the perfect host's N -1.69 e and 13.7 Å³", "elastic_dipole_eV": {"HSE06": [22.9, 22.9, 21.3, 0.0, 0.0, 0.0], "DD-r²SCAN": [23.5, 23.5, 21.7, 0.0, 0.0, 0.0], "r²SCAN": [22.6, 22.6, 20.8, 0.0, 0.0, 0.0]}, "relaxation_volume_Å3": {"HSE06": 18.0, "DD-r²SCAN": 17.6, "r²SCAN": 18.0}, "relaxation_volume_with_the_Fermi_level_at_the_conduction_band_Å3": {"HSE06": 24.2, "DD-r²SCAN": 23.6, "r²SCAN": 23.7}, "slopes_of_the_formation_energy": {"meV_per_%_of_biaxial_strain": {"(0 0 1)": {"HSE06": -356, "DD-r²SCAN": -364, "r²SCAN": -355}}, "meV_per_%_of_strain_under_uniaxial_stress": {"[1 0 0], [1 1 0], [0 1 0]": {"HSE06": -121, "DD-r²SCAN": -122, "r²SCAN": -120}}}}, {"charge": 0, "net_spin_μB": 2, "structure_in_HSE06": {"point_group_within_0.04_Å": "3m", "in_words": "One Ga has 4 Ga at 2.21 to 2.29 Å, and lies on a site of N, which in the perfect crystal has 4 neighbours at a mean 1.95 Å. The host's other largest moves are Ga by 0.36 Å, Ga by 0.32 Å, Ga by 0.32 Å and Ga by 0.32 Å. The largest moments, in μB, are 0.60 on Ga, 0.20 on Ga, 0.20 on Ga and 0.20 on Ga.", "nearest_atoms_Å": ["Ga 0.00 0.00 0.00", "Ga 0.00 0.00 -2.21", "Ga -1.83 1.06 0.89", "Ga 0.00 -2.12 0.89", "Ga 1.83 1.06 0.89"]}, "Bader_charges_and_volumes_in_HSE06": "Ga -0.42 e and 18.8 Å³", "elastic_dipole_eV": {"HSE06": [19.6, 19.6, 29.9, 0.0, 0.0, 0.0], "DD-r²SCAN": [20.0, 20.0, 30.7, 0.0, 0.0, 0.0], "r²SCAN": [19.1, 19.1, 29.2, 0.0, 0.0, 0.0]}, "relaxation_volume_Å3": {"HSE06": 18.6, "DD-r²SCAN": 18.1, "r²SCAN": 18.3}, "slopes_of_the_formation_energy": {"meV_per_%_of_biaxial_strain": {"(0 0 1)": {"HSE06": -248, "DD-r²SCAN": -251, "r²SCAN": -245}}, "meV_per_%_of_strain_under_uniaxial_stress": {"[1 0 0], [1 1 0], [0 1 0]": {"HSE06": -84, "DD-r²SCAN": -84, "r²SCAN": -83}}}}, {"charge": -1, "net_spin_μB": 1, "structure_in_HSE06": {"point_group_within_0.04_Å": "m", "in_words": "One Ga has 4 Ga at 2.20 to 2.26 Å, and lies on a site of N, which in the perfect crystal has 4 neighbours at a mean 1.95 Å. The host's other largest moves are Ga by 0.31 Å. The largest moments, in μB, are 0.29 on Ga and 0.16 on Ga.", "nearest_atoms_Å": ["Ga 0.00 0.00 0.00", "Ga 0.00 -0.01 -2.20", "Ga -1.74 1.12 0.80", "Ga 0.11 -2.07 0.80", "Ga 1.82 1.04 0.85"]}, "Bader_charges_and_volumes_in_HSE06": "Ga -0.52 e and 18.4 Å³", "elastic_dipole_eV": {"HSE06": [20.3, 23.9, 30.3, 0.2, 0.4, -3.1], "DD-r²SCAN": [24.5, 20.4, 31.2, 0.3, -0.4, -3.6], "r²SCAN": [19.7, 23.2, 29.3, 0.4, 0.7, -3.0]}, "relaxation_volume_Å3": {"HSE06": 20.0, "DD-r²SCAN": 19.5, "r²SCAN": 19.6}, "relaxation_volume_with_the_Fermi_level_at_the_conduction_band_Å3": {"HSE06": 13.8, "DD-r²SCAN": 13.4, "r²SCAN": 13.9}, "slopes_of_the_formation_energy": {"meV_per_%_of_biaxial_strain": {"(0 0 1)": {"HSE06": -297, "DD-r²SCAN": -298, "r²SCAN": -291}}, "meV_per_%_of_strain_under_uniaxial_stress": {"[1 0 0]": {"HSE06": -77, "DD-r²SCAN": -128, "r²SCAN": -75}, "[1 1 0]": {"HSE06": -77, "DD-r²SCAN": -45, "r²SCAN": -75}, "[0 1 0]": {"HSE06": -149, "DD-r²SCAN": -128, "r²SCAN": -144}}}}], "levels": [{"transition": "(+1/0)", "above_the_valence_band_eV": {"HSE06": 2.15, "DD-r²SCAN": 2.37, "r²SCAN": 1.58}, "growth_of_its_distance_from_the_valence_band_meV_per_GPa": {"HSE06": 3, "DD-r²SCAN": 3, "r²SCAN": 2}, "growth_of_its_distance_from_the_conduction_band_meV_per_GPa": {"HSE06": 35, "DD-r²SCAN": 34, "r²SCAN": 33}}, {"transition": "(0/-1)", "above_the_valence_band_eV": {"HSE06": 2.7, "DD-r²SCAN": 2.96, "r²SCAN": 2.15}, "growth_of_its_distance_from_the_valence_band_meV_per_GPa": {"HSE06": 9, "DD-r²SCAN": 9, "r²SCAN": 8}, "growth_of_its_distance_from_the_conduction_band_meV_per_GPa": {"HSE06": 30, "DD-r²SCAN": 29, "r²SCAN": 27}}], "agreement_of_the_methods": "Each of the defect's volumes and slopes has 3 methods. Of the 16 that aren't close to zero, they agree on every sign, and their range is a median 3% of the largest size. They agree on the order of the charges' volumes.", "series_in_HSE06": {"hydrostatic_pressure": {"volume_change_%": [-1.5, 0.0, 1.5], "pressure_GPa": [3.09, 0.0, -2.88], "band_gap_eV": [3.341, 3.225, 3.11], "charge_+1": {"change_in_formation_energy_meV": [338, 0, -332], "the_same_at_the_conduction_band_meV": [454, 0, -446], "mean_distance_from_Ga_to_its_4_nearest_Ga_Å": [2.32, 2.332, 2.344]}, "charge_0": {"change_in_formation_energy_meV": [349, 0, -343], "mean_distance_from_Ga_to_its_4_nearest_Ga_Å": [2.264, 2.275, 2.285]}, "charge_-1": {"change_in_formation_energy_meV": [376, 0, -371], "mean_distance_from_Ga_to_its_4_nearest_Ga_Å": [2.215, 2.224, 2.234]}, "(+1/0)_above_the_valence_band_eV": [2.165, 2.154, 2.143], "(0/-1)_above_the_valence_band_eV": [2.73, 2.703, 2.675]}, "biaxial_strain_on_(0 0 1)": {"strain_%": [-2.0, -1.0, 0.0, 1.0, 2.0], "stress_GPa": [-9.77, -4.71, 0.0, 4.37, 8.4], "volume_change_per_unit_strain": 1.52, "band_gap_eV": [3.321, 3.282, 3.225, 3.094, 2.944], "rise_of_the_valence_top_beyond_its_mean_slope_meV": [15, 4, 0, 62, 137], "charge_+1": {"change_in_formation_energy_meV": [713, 356, 0, -296, -583], "the_same_at_the_conduction_band_meV": [809, 414, 0, -427, -864], "mean_distance_from_Ga_to_its_4_nearest_Ga_Å": [2.309, 2.32, 2.332, 2.345, 2.358]}, "charge_0": {"change_in_formation_energy_meV": [462, 240, 0, -256, -526], "mean_distance_from_Ga_to_its_4_nearest_Ga_Å": [2.252, 2.263, 2.275, 2.287, 2.301]}, "charge_-1": {"change_in_formation_energy_meV": [553, 287, 0, -374, -825], "mean_distance_from_Ga_to_its_4_nearest_Ga_Å": [2.205, 2.215, 2.224, 2.232, 2.246]}, "(+1/0)_above_the_valence_band_eV": [1.902, 2.037, 2.154, 2.195, 2.212], "(0/-1)_above_the_valence_band_eV": [2.794, 2.75, 2.703, 2.584, 2.404]}, "uniaxial_stress_along_[1 0 0]_unless_another_is_named": {"strain_%": [-1.0, 0.0, 1.0], "stress_GPa": [-3.15, 0.0, 3.02], "volume_change_per_unit_strain": 0.52, "band_gap_eV": [3.206, 3.225, 3.166], "rise_of_the_valence_top_beyond_its_mean_slope_meV": [39, 0, 36], "charge_+1": {"change_in_formation_energy_meV": [156, 0, -89], "the_same_at_the_conduction_band_meV": [137, 0, -148], "mean_distance_from_Ga_to_its_4_nearest_Ga_Å": [2.328, 2.332, 2.336]}, "charge_0": {"change_in_formation_energy_meV": [78, 0, -90], "mean_distance_from_Ga_to_its_4_nearest_Ga_Å": [2.271, 2.275, 2.279]}, "charge_-1": {"direction": ["[1 0 0]", null, "[0 1 0]"], "change_in_formation_energy_meV": [-0.0, 0, -186], "mean_distance_from_Ga_to_its_4_nearest_Ga_Å": [2.221, 2.224, 2.228]}, "(+1/0)_above_the_valence_band_eV": [2.076, 2.154, 2.153], "(0/-1)_above_the_valence_band_eV": [2.625, 2.703, 2.606]}}, "run_times": ["HSE06 relaxation and search for lower states of the perfect supercell, in the DFT code (300 atoms): 44 s on one H100.", "HSE06 relaxation and search for lower states, in the DFT code, 4 runs (300 atoms): 45 to 66 s each on one H200.", "HSE06 relaxations and searches for lower states under strain of the perfect supercell, in the DFT code, 4 runs (300 atoms): 83 to 145 s each on one H200.", "HSE06 relaxations and searches for lower states under strain, in the DFT code, 3 runs (300 atoms): 269 to 363 s each on one H200.", "DD-r²SCAN relaxation and search for lower states of the perfect supercell, in the DFT code (300 atoms): 58 s on one H200.", "DD-r²SCAN relaxation and search for lower states, in the DFT code, 3 runs (300 atoms): 59 to 169 s each on one H200.", "r²SCAN relaxation and search for lower states of the perfect supercell, in the DFT code (300 atoms): 103 s on 32 vCPUs (AMD EPYC).", "r²SCAN relaxation and search for lower states, in the DFT code, 3 runs (300 atoms): 196 to 261 s each on 32 vCPUs (AMD EPYC, Intel Xeon)."]}